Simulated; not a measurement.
{"film": "amorphous In–Zn oxide (In:Zn = 1:3)", "defect": "one F in place of an O", "series": "F atoms in place of O in amorphous In–Zn oxide (In:Zn = 1:3), from site to site", "method": "Plane-wave PAW DFT in our DFT code, at the one k-point (¼, ¼, ¼) and at the film's own fixed lattice. r²SCAN found the structures, with the middle of a smooth cutoff at 330 eV in the searches and then at 540 eV. HSE06, DD-PBE0 and HISS are single points at those structures, at 510 eV. DD-PBE0 has 1/ε∞ = 0.252 of exact exchange, by the film's calculated ε∞, and HISS is a double range-separated hybrid. An even number of electrons was relaxed without spin, and then tested for a lower magnetic state in r²SCAN, but not in the hybrids. \"HSE06, relaxed\" is no single point, but has each structure converged again in HSE06. At each charge DFT relaxed starting structures about the site. Where a first round of those gave a form of the wanted sort, with an even number of electrons, a learned potential proposed more. The lowest form of that sort was taken, which needn't be the lowest in the cell. Where hops were searched, it then settled, step by step, into any lower minimum that it reaches with its charge kept, either over less than 0.2 eV or, if that minimum is no hop away, by a way no higher than its lowest hop. The film wasn't annealed about it. At +1 it's the ion F⁻ at the chosen O's site, or within 2.5 Å of it. At −1, r²SCAN searched for a form that traps two further electrons on metals, of which one lies within 4.2 Å of that site or of the ion. Where there is none, or the level (+1/−1) lies over the conduction edge, it's a shallow donor as far as this search shows, and any such trap is at most metastable. Its starts had the ion at or beside its site, so that form and level are for an ion that has had no time to diffuse away. Parting into a neutral vacancy and a distant ion is often lower, and is estimated apart, where both were calculated. That adds the vacancy's formation energy to that of the added ion that is its cell's lowest in r²SCAN, with no interaction or barrier. Charge 0 wasn't searched, since all three traps of one electron that we tested gave it to the band in a larger cell. A hop moves the defect by over 1.5 Å, or changes which anions are bonded to each other. It keeps its charge all the way, and in r²SCAN has a barrier back of at least 0.15 eV. Ways on which the charge leaves for a band weren't aimed at, and don't count. A move of under 2.5 Å counts only if the ion both loses a metal and gains one. Changing places with an O was hardly searched. A hop may only cross the void that it's in, and leaving that can take several times as much, so the lowest doesn't show how mobile it is. Its hops were aimed at places between the film's atoms. Most leave its own site vacant, though an O may move in. Those by way of a second vacancy, which may be far lower, weren't searched. A hop's barrier is r²SCAN's highest saddle over the start, with no zero-point energy or correction for images. Where it has several, those within 0.1 eV of that one were tested too, and some lower ones, as where its prefactor is large. Its rate adds the waiting time over any of them that lengthens the wait by a quarter or more in some method. An untested one may still be the slowest. A rate is along that one way, and counts no time in any minimum but the start. A hop's end may fall further. A single hop may be undone, so these aren't the activation energies of diffusion. Climbing-image nudged elastic bands (NEBs) ran towards the likeliest neighbouring minima. A saddle was sought at each hump, and any that converged was relaxed down both sides, until saddles, or NEBs with no hump, joined the two ends, or a few rounds had run. The lowest hops found are given, with each sort of end in turn. Rates are from harmonic transition-state theory with quantum modes and no thermal expansion, times Skodje and Truhlar's tunnelling factor for a parabolic barrier. A prefactor is one saddle's rate divided by exp(−barrier/kT), so it includes the zero-point energy, which the barrier leaves out. Every method's rate has r²SCAN's prefactor, in which any other mode within 15 cm⁻¹ of zero counts as 15. The modes are the whole cell's, at the lower cutoff. Structures and charges are r²SCAN's. A way that was still unjoined after a few rounds of NEBs was dropped, unless those put it under every joined hop, in which case more were run. In, Ga and Zn count as bonded to O, F or N within 2.65, 2.35 and 2.5 Å, and to Cl within 0.35 more. Two anions are bonded within 2.1 Å, or 2.3 with Cl. A metal's count of O leaves out an added O₂. Its bond to O is broken or made if it passes that length by 0.15 Å on both sides.", "film's_making": "The film is modelled by 7 cubic, periodic and stoichiometric cells of 153 atoms, with no surface and no hydrogen of their own. A learned potential cooled each from a melt, at 30 K/ps from 1,900 to 700 K, at no pressure. Most compositions were cooled more slowly, but those like this one then tend to crystallise. 3 more of this film's cells were dropped for beginning to crystallise. r²SCAN relaxed the cells to zero pressure, though a cube keeps a shear stress of about 1 GPa, and aged them: it put a vacancy (neutral, and +2) or a proton at each O, or a hydride beside each metal atom, relaxed, undid that and relaxed again, and kept any form that was over 0.04 eV lower with no O–O or metal–metal bond. A wider search can still find lower ones. A sputtered or ALD film isn't made so, and its structure may differ.", "known_errors": "At 14 sites of seven such defects in two compositions, r²SCAN's search was repeated with about twice the starts and paths. Two, of F and Cl in an O's place, found lower starts and hadn't ended. Of the others' 14 lowest barriers, eight stayed within 0.05 eV, and six fell, by 3 to 23%, so a lower hop is often missed. Converged again in cells four times as large, in r²SCAN at the lower cutoff, 13 barriers moved by 0.06 eV (root mean square; 4% of their mean), and one of them by about 20%. Another, which moves 26 atoms, didn't converge there. At the same structures, 94 r²SCAN barriers, none of them O₂'s, differed in VASP by 0.05 eV (root mean square; 4% of their mean), and the oxide ion's by 9%. Against the RPA at the same structures, 131 barriers of F, Cl, N₂ and the oxide ion differed by 8% in r²SCAN, 4% in HSE06, 5% in DD-PBE0 and 14% in HISS (root mean squares, over their mean of 1.3 eV). These defects' prefactors weren't tested, and nor was the harmonic approximation.", "lab_check": "We know of no measured barrier or rate that is surely this defect's, so these values are unchecked.", "cell": {"atoms": "In18 Zn54 O81", "side_Å": 12.35, "film's_density_g/cm³": 6.03}, "site": "cell 1, site 89 (InZn3), an O that was chosen at random, apart from its cell's others", "charges": [{"charge": "+1", "start": {"it_is": "a fluoride ion", "its_anions": [{"atom": "F", "its_metals_(and_how_many_O_each_has)": "Zn at 2.05 Å (4 O), Zn at 2.11 Å (3 O), In at 2.24 Å (5 O)", "Bader_charge_e": -0.8}]}, "search": "36 relaxations at neighbouring places, 26 NEBs and 25 saddles, some of which may be the same", "hops": [{"hop": "F moves to another place", "its_move_Å": 4.07, "its_metals": {"kept": "none", "lost": "InZn2", "gained": "InZn2"}, "from_its_site_at_the_start_and_the_end_Å": [0.3, 4.2], "an_O_ends_within_1_Å_of_where_it_was": true, "saddles_on_the_way": 4, "film's_change": {"furthest_move": "F by 4.07 Å", "move_over_0.5_Å": "1 F, 4 O and 4 Zn", "bonds_broken": "2 In–O and 3 Zn–O", "bonds_made": "6 Zn–O"}, "saddle": {"its_unstable_mode_moves_most": "F", "its_anions": [{"atom": "F", "its_metals_(and_how_many_O_each_has)": "Zn at 2.04 Å (4 O), Zn at 2.09 Å (3 O)", "Bader_charge_e": -0.81}], "atoms_within_3.5_Å_of_the_moving_F_xyz": "F 0.00 0.00 0.00; Zn -0.17 1.67 1.16; Zn -1.46 -0.61 1.36; Zn 2.51 0.55 -0.22; O -1.28 -2.23 0.24; O 2.04 -1.21 -1.01; O 1.50 2.11 0.15; O -2.23 1.07 0.93; Zn 1.01 -0.51 -2.52; In 0.84 -2.67 0.06; In -2.18 -1.45 -1.49; Zn 1.95 -0.45 2.49; O 0.53 0.98 3.01; Zn 0.62 2.78 -1.57; Zn -2.53 1.86 -0.87; O 1.62 -2.21 1.88; O -0.83 -0.98 -3.10; O 1.33 1.53 -2.83", "imaginary_wavenumber_cm⁻¹": 79}, "end": {"it_is": "a fluoride ion", "its_anions": [{"atom": "F", "its_metals_(and_how_many_O_each_has)": "Zn at 2.11 Å (4 O), In at 2.28 Å (5 O), Zn at 2.42 Å (4 O)", "Bader_charge_e": -0.81}]}, "end_over_the_start_eV": {"r²SCAN": 1.19, "HSE06": 1.09, "DD-PBE0": 1.09, "HISS": 0.97, "HSE06, relaxed": 1.09}, "barrier_eV": {"r²SCAN": 1.53, "HSE06": 1.42, "DD-PBE0": 1.42, "HISS": 1.29, "HSE06, relaxed": 1.42}, "barrier's_range_across_methods": {"eV": 0.24, "percent_of_their_mean": 17}, "zero-point_change_eV": 0.06, "rates": {"100 °C": {"prefactor_THz": 0.37, "log10_of_the_rate_per_second": {"r²SCAN": -9.2, "HSE06": -7.6, "DD-PBE0": -7.6, "HISS": -5.9, "HSE06, relaxed": -7.6}, "range_in_decades": 3.3}, "250 °C": {"prefactor_THz": 0.5, "log10_of_the_rate_per_second": {"r²SCAN": -3.1, "HSE06": -2.0, "DD-PBE0": -2.0, "HISS": -0.8, "HSE06, relaxed": -2.0}, "range_in_decades": 2.3}, "400 °C": {"prefactor_THz": 0.56, "log10_of_the_rate_per_second": {"r²SCAN": 0.3, "HSE06": 1.1, "DD-PBE0": 1.1, "HISS": 2.1, "HSE06, relaxed": 1.1}, "range_in_decades": 1.8}}}], "barriers_of_the_other_hops_that_were_found,_in_r²SCAN_at_the_lower_cutoff_eV": [1.9, 1.91, 2.42], "notes": ["While its hops were searched, it settled 0.11 eV under the first search's lowest form, in r²SCAN, and they start from there.", "r²SCAN's search also met a minimum 0.58 eV under the start, with the defect 3.1 Å away and 4 of the atoms moved by over 0.5 Å."]}], "note_on_the_runs": "A run of rough relaxations has up to four, with the time of all and the steps of the longest.", "run_times": ["rough r²SCAN relaxations of a search, in our DFT code, 10 runs (153 atoms): 250 to 1,059 s each on 4 vCPUs (AMD EPYC, Intel Xeon).", "rough r²SCAN bands, with their saddles and descents, in our DFT code, 26 runs (153 atoms): 211 to 2,794 s each on 4 vCPUs (AMD EPYC, Intel Xeon).", "r²SCAN saddle search and single point, in our DFT code (153 atoms): 558 s on 8 vCPUs (Intel Xeon).", "single points in HSE06, DD-PBE0, HISS, with the search for lower states, in our DFT code, 2 runs (153 atoms): 36 s each on one H100.", "HSE06 saddle search and single point, in our DFT code (153 atoms): 27 s on one H100.", "r²SCAN relaxation and single point, in our DFT code (153 atoms): 478 s on 8 vCPUs (Intel Xeon).", "HSE06 relaxation and single point, in our DFT code (153 atoms): 20 s on one H100.", "the whole cell's rough r²SCAN force constants, by finite differences, in our DFT code, 2 runs (153 atoms): 160 to 164 s each on one H100."]}